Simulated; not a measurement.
{"property": "nucleation of a metal on a surface: a small cluster, flat against heaped", "metal": "Ni", "atoms": 4, "substrate": "bare α-Al₂O₃(0001)", "series": ["Ni clusters on bare α-Al₂O₃(0001), by the number of atoms", "Clusters of 4 atoms on bare α-Al₂O₃(0001), by the metal", "Clusters of 4 Ni atoms, by the substrate"], "slab": "The slab was cut from the bulk crystal, with 4 Al–O₃–Al layers, of which the lowest is held. Its back is bare and relaxed. Its cell has 140 atoms.", "method": "Plane-wave PAW DFT, with a dipole correction, a 2×2 k-mesh and 0.03 eV of Gaussian smearing, from which the energies are extrapolated to none. r²SCAN+rVV10 (cutoff 570 eV) chose the structures. PBEsol (510 eV) and rev-vdW-DF2 (510 eV) relaxed those again wherever they give a value, with no wider search. All are on r²SCAN+rVV10's lattice. HSE06+D3(BJ) (510 eV) gives single points on r²SCAN+rVV10's structures. In the DFT code each final energy had a search for lower electronic states with collinear spins, which doesn't try every magnetic order. There is no spin–orbit, zero-point or thermal term, and no vibrations were calculated. The free atom is in each method's lowest state, which needn't be the real atom's.", "search": "The learned potentials PET-MAD-S v1.6.0 and PET-OMat-S v1.0.0 (with D3) and a third one relaxed 470 random, grown and altered starts, and any that split or came within 4.3 Å of its periodic image was dropped. r²SCAN+rVV10 at 450 eV on a 1×1 k-mesh shifted off Γ began to relax 19 of their low structures, and went on with 7, of which 3 had the full settings. A potential also chose some of the relaxations' steps, but every structure here ends on DFT's own forces (at most 0.06 eV/Å, or 0.08 in the other relaxed methods).", "definitions": "A cluster is heaped if an atom sits on top of others, or stands over 1.2 Å above one and clearly further from the slab, so an upright one counts. Any other is called flat, and can be tilted, puckered or even three-dimensional. Either may be a saddle. One under which a bond of the slab has parted counts apart, as reacted. Reactions, alloying and defects weren't searched for. But for their difference, the energies are of the lower of flat and heaped, and a positive binding is a gain.", "known_errors": "This method missed our own marks against measurements. In r²SCAN+rVV10, dimers' binding on metals had a median error of 47% (0.09 eV; always guessing the measured median gives 34%), too strong in 6 of 14, with the right sign in 10 of 11 changes over 0.1 eV. Lone atoms' binding, nearly all on metals, had a median error of 26% (0.53 eV; always guessing the measured median gives 15%), too strong in 21 of 26, with the right sign in 48 of 62 changes over 0.1 eV. Whether the flat cluster of six is the lower gave the observed wetting in 50 of 59 pairs, and wrongly said 'wets' in 9 and 'does not wet' in 0, while guessing that metals alone are wetted gets 50. No nitride, silica or passivated face was among these. A search of twice the effort from another seed, on 25 random pairs of this sort, ended over 0.1 eV lower for 8 of 129 structures and as much higher for 1 (by at most 1.2 eV, or 11% of that one's binding against free atoms). It found 6 forms that the first hadn't, and missed 3. With a denser mesh (and a metal one layer thicker) or a wider sheet, the binding per atom of 12 clusters of four against free atoms moved by at most 0.09 eV (2%). Heaped less flat moved by at most 0.11 eV (10% of its mean size), but for one case whose new search missed the lowest heap, by 2.0 eV.", "doubts": ["Some of these results are doubtful; see the notes after them."], "note": "Its flat form's atoms differ in height by 1.4 Å, so that form isn't a level layer.", "energies_eV": {"heaped less flat, for the whole cluster (positive if flat is lower)": {"r²SCAN+rVV10": 0.44, "PBEsol": 0.35, "rev-vdW-DF2": 0.27, "HSE06+D3(BJ)": 0.9}, "binding per atom, against lone adatoms": {"r²SCAN+rVV10": 1.06, "PBEsol": 1.57, "rev-vdW-DF2": 1.4, "HSE06+D3(BJ)": 0.78}, "binding of the last atom, against a lone adatom": {"r²SCAN+rVV10": 1.65, "PBEsol": 2.36, "rev-vdW-DF2": 2.07}, "energy per atom over the bulk metal": {"r²SCAN+rVV10": 1.75, "PBEsol": 1.91, "rev-vdW-DF2": 1.71}, "binding per atom, against free atoms": {"r²SCAN+rVV10": 3.09, "PBEsol": 3.55, "rev-vdW-DF2": 3.17, "HSE06+D3(BJ)": 2.53}, "binding against two clusters, of 2 and 2 atoms": {"r²SCAN+rVV10": 1.55, "PBEsol": 2.08, "rev-vdW-DF2": 1.65, "HSE06+D3(BJ)": 0.9}}, "agreement_on_the_sign": {"heaped less flat, for the whole cluster (positive if flat is lower)": "all 4 methods agree", "binding per atom, against lone adatoms": "all 4 methods agree"}, "structures_in_r²SCAN+rVV10": {"surface_cell_ang": [[12.58, 0.0], [-6.29, 10.89]], "flat": {"shape": "three-dimensional", "raised_atoms": 0, "distances_between_neighbours_ang": [2.23, 2.28, 2.28, 2.29, 2.51, 2.73], "each_atom's_nearest_in_the_slab_ang": ["O 1.97, O 2.13, O 2.18", "Al 2.39", "O 2.15, O 2.26", "Al 2.42"], "heights_over_the_clean_slab's_highest_atom_but_H_ang": [1.26, 2.69, 1.53, 2.71], "largest_move_of_a_slab_atom_but_H_ang": 0.52, "bader_charge_e": -0.04, "atoms'_Hirshfeld_moments_muB": [1.2, 0.7, 1.1, 0.9], "moment_of_the_cell_muB": 4.0, "highest_filled_and_lowest_empty_level_on_the_mesh_from_the_vacuum_eV": [-4.24, -3.34], "binding_within_the_cluster_lifted_off_and_frozen_eV": 7.29, "binding_of_that_frozen_cluster_to_the_slab_eV": 5.08, "distance_to_its_periodic_image_ang": 10.1, "atoms_from_its_middle_ang": ["Ni -0.75 0.93 -0.79", "Ni 1.03 0.92 0.64", "Ni 0.79 -1.04 -0.52", "Ni -1.08 -0.81 0.66"], "nearest_slab_atoms_ang": ["O 0.42 0.70 -2.36", "O -2.12 0.19 -2.25", "O 2.20 -1.32 -2.12", "O -1.22 2.58 -2.12", "O -0.35 -1.96 -2.24", "Al 1.71 1.68 -1.52", "Al -1.88 -1.44 -1.53", "Al 0.76 -0.89 -3.17", "Al -1.00 1.14 -3.51", "Al 2.63 -2.96 -2.56", "Al -2.80 3.24 -2.16"]}, "heaped": {"shape": "three-dimensional", "raised_atoms": 1, "distances_between_neighbours_ang": [2.29, 2.29, 2.29, 2.33, 2.33, 2.33], "each_atom's_nearest_in_the_slab_ang": ["O 1.94", "O 1.94", "O 1.94", "O 4.07"], "heights_over_the_clean_slab's_highest_atom_but_H_ang": [1.7, 1.7, 1.7, 3.56], "largest_move_of_a_slab_atom_but_H_ang": 0.34, "bader_charge_e": 0.01, "atoms'_Hirshfeld_moments_muB": [1.0, 1.0, 1.0, -0.8], "moment_of_the_cell_muB": 2.0, "highest_filled_and_lowest_empty_level_on_the_mesh_from_the_vacuum_eV": [-4.54, -3.44], "binding_within_the_cluster_lifted_off_and_frozen_eV": 7.45, "binding_of_that_frozen_cluster_to_the_slab_eV": 4.48, "distance_to_its_periodic_image_ang": 10.6, "atoms_from_its_middle_ang": ["Ni -0.61 1.19 -0.47", "Ni 1.34 -0.07 -0.46", "Ni -0.73 -1.13 -0.46", "Ni 0.00 0.00 1.39"], "nearest_slab_atoms_ang": ["O -0.39 1.53 -2.36", "O -1.13 -1.11 -2.36", "O 1.53 -0.43 -2.36", "Al -2.70 -0.49 -1.83", "Al 0.93 2.58 -1.83", "Al 1.78 -2.10 -1.83", "O -2.95 1.12 -2.33", "O 2.45 1.99 -2.33", "O 0.50 -3.12 -2.33", "Al 0.00 0.00 -3.29", "O -2.01 3.53 -2.29", "O -2.05 -3.51 -2.29", "O 4.07 -0.03 -2.29", "Al -1.81 2.07 -3.51", "Al 2.71 0.53 -3.51", "Al -0.89 -2.61 -3.51"]}}, "states_in_HSE06+D3(BJ)": {"flat": {"moment_of_the_cell_muB": 2.0, "highest_filled_and_lowest_empty_level_on_the_mesh_from_the_vacuum_eV": [-4.54, -2.34]}, "heaped": {"moment_of_the_cell_muB": 2.0, "highest_filled_and_lowest_empty_level_on_the_mesh_from_the_vacuum_eV": [-4.43, -3.11]}, "clean slab": {"band_edges_from_the_vacuum_on_a_3x3_mesh_through_Gamma_eV": [-7.36, -1.19]}, "D3's_part_of_heaped_less_flat_which_can_jump_with_coordination_eV": 0.1}, "lone_adatom": {"binding_against_the_free_atom_eV": {"r²SCAN+rVV10": 2.03, "PBEsol": 1.98, "rev-vdW-DF2": 1.77, "HSE06+D3(BJ)": 1.75}, "in_r²SCAN+rVV10": {"each_atom's_nearest_in_the_slab_ang": ["O 2.01, O 2.07"], "heights_over_the_clean_slab's_highest_atom_but_H_ang": [1.43], "largest_move_of_a_slab_atom_but_H_ang": 0.43, "bader_charge_e": 0.07, "atoms'_Hirshfeld_moments_muB": [1.7], "moment_of_the_cell_muB": 2.0, "highest_filled_and_lowest_empty_level_on_the_mesh_from_the_vacuum_eV": [-4.34, -2.8]}}, "free_atom's_unpaired_electrons": {"r²SCAN+rVV10": 2.0, "PBEsol": 2.0, "rev-vdW-DF2": 2.0, "HSE06+D3(BJ)": 2.0}, "bulk_metal_cohesive_energy_eV": {"r²SCAN+rVV10": 4.85, "PBEsol": 5.46, "rev-vdW-DF2": 4.88}, "clean_slab_in_r²SCAN+rVV10": {"band_edges_from_the_vacuum_on_a_3x3_mesh_through_Gamma_eV": [-6.64, -1.28]}, "other_runs": "Those of the lone adatom, the clean slab and the other references are in this pair's record of two atoms, and each smaller cluster's in its own.", "notes_on_the_results": {"doubts": ["The program questioned the state or energy of the free atom in rev-vdW-DF2 (unconfirmed_state)."]}, "run_times": ["relaxations with a learned potential, and not DFT, 5 runs (144 atoms): 1 to 24 s each on one shared H100.", "search for a cluster's structures on the learned potential PET-MAD-S v1.6.0 (144 atoms): 579 s on 8 vCPUs (AMD EPYC).", "search for a cluster's structures on the learned potential PET-OMat-S v1.0.0 (144 atoms): 1,012 s on 8 vCPUs (Intel Xeon).", "r²SCAN+rVV10 points of a first look at a cluster, in the DFT code, 9 runs (144 atoms): 101 to 1,045 s each on 8 vCPUs (AMD EPYC, Intel Xeon).", "r²SCAN+rVV10 points of a first look at a cluster (first steps chosen on PET-MAD-S v1.6.0, corrected to them), in the DFT code, 4 runs (144 atoms): 148 to 236 s each on 8 vCPUs (AMD EPYC, Intel Xeon).", "r²SCAN+rVV10 points of a first look at a cluster (first steps chosen on PET-OMat-S v1.0.0, corrected to them), in the DFT code, 6 runs (144 atoms): 138 to 1,125 s each on 8 vCPUs (AMD EPYC, AMD EPYC 9755, Intel Xeon).", "r²SCAN+rVV10 points that relax a cluster (first steps chosen on PET-MAD-S v1.6.0, corrected to them), in the DFT code, 2 runs (144 atoms): 231 to 617 s each on 8 vCPUs (Intel Xeon).", "r²SCAN+rVV10 points that relax a cluster (first steps chosen on PET-OMat-S v1.0.0, corrected to them), in the DFT code, 2 runs (144 atoms): 182 to 535 s each on 8 vCPUs (AMD EPYC, Intel Xeon).", "r²SCAN+rVV10 points that relax a cluster, in the DFT code, 3 runs (144 atoms): 149 to 817 s each on 8 vCPUs (AMD EPYC, Intel Xeon).", "r²SCAN+rVV10 points that relax a cluster, with the search for lower states (first steps chosen on PET-MAD-S v1.6.0, corrected to them), in the DFT code (144 atoms): 2,889 s on 16 vCPUs (Intel Xeon).", "r²SCAN+rVV10 points that relax a cluster, with the search for lower states (first steps chosen on PET-OMat-S v1.0.0, corrected to them), in the DFT code (144 atoms): 1,533 s on 16 vCPUs (AMD EPYC).", "r²SCAN+rVV10 points that relax a cluster, with the search for lower states, in the DFT code (144 atoms): 839 s on 16 vCPUs (AMD EPYC).", "PBEsol points that relax a cluster, with the search for lower states (first steps chosen on PET-MAD-S v1.6.0, corrected to them), in the DFT code (144 atoms): 307 s on 16 vCPUs (AMD EPYC).", "rev-vdW-DF2 points that relax a cluster, with the search for lower states (first steps chosen on PET-MAD-S v1.6.0, corrected to them), in the DFT code (144 atoms): 809 s on 16 vCPUs (Intel Xeon).", "HSE06+D3(BJ) single point of a cluster on its slab, with the search for lower states, in the DFT code, 2 runs (144 atoms): 4,903 to 6,647 s each on 32 vCPUs (Intel Xeon).", "r²SCAN+rVV10 single points of a cluster lifted off its slab, with the search for lower states, in the DFT code, 2 runs (4 atoms): 721 to 1,022 s each on 8 vCPUs (AMD EPYC 9755, Intel Xeon).", "PBEsol points that relax a cluster, with the search for lower states, in the DFT code (144 atoms): 1,882 s on 16 vCPUs (Intel Xeon).", "rev-vdW-DF2 points that relax a cluster, with the search for lower states, in the DFT code (144 atoms): 375 s on 16 vCPUs (AMD EPYC)."]}